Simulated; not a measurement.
{"formula": "Fr2CuCrS4", "space_group": "Fddd", "property": "Bader charges", "method": {"name": "r²SCAN+rVV10, with Bader's analysis of the density", "program": "our DFT code", "known_error": "In our tests on over 100 crystals, our DFT code's and VASP's mean charges of an element differed by 0.01 e in the median, and by about 0.3 e at most, in perchlorates, where our DFT code's match a calculation with all the electrons."}, "notes": ["A Bader charge is not an oxidation state: in a salt it's usually smaller, and in an alloy it also counts how the atoms share the space.", "Our own script averages the atoms' charges, and gives any maximum of the density on a bond between two like atoms of a non-metal or metalloid to those atoms.", "Electrons between the atoms, as in an electride, count as an atom's unless the density has a maximum there.", "The values leave out spin–orbit coupling.", "The remaining notes are on the crystal's structure and ground state.", "Nearly all the compounds of Fr from which the hull is built are copies of like elements' compounds, so a missing competing phase is likelier than usual.", "Without a U, r²SCAN+rVV10 can turn an insulating sulfide or selenide with moments into a metal, as r²SCAN did GaV₄S₈ in our tests, though most such metals had no gap in HSE06 either.", "r²SCAN+rVV10 can give a metal moments that are too large, or that the real one lacks, and can choose the wrong order."], "caution": "The crystal's structure or ground state is in some doubt; see the notes after the results.", "values": {"mean_charges_e": {"Fr": 0.84, "Cu": 0.55, "Cr": 1.34, "S": -0.89}, "mean_basin_volumes_Å3": {"Fr": 41.5, "Cu": 13.1, "Cr": 10.0, "S": 31.8}}, "structure": {"origin_choice": 2, "cell": {"a": 5.439, "b": 14.12, "c": 24.299}, "sites": [["Fr", "16g", 0.125, 0.125, 0.301], ["Cu", "8a", 0.125, 0.125, 0.125], ["Cr", "8b", 0.125, 0.125, 0.625], ["S", "32h", 0.1065, 0.2868, 0.8251]], "relaxed_in": "r²SCAN+rVV10", "starting_structure": "a guess, made by putting other elements into another crystal's structure, with its cell estimated from like compounds, by learned potentials and a fit to DFT's volumes"}, "ground_state": {"method": "r²SCAN+rVV10", "program": "our DFT code", "energy_above_hull_meV_per_atom": 1, "magnetic_order": "ferromagnetic"}, "notes_on_the_results": {"notes": ["The remaining notes are on the crystal's structure and ground state.", "The gap depends on the magnetic order: on the k-points of the final runs in r²SCAN+rVV10, an order with opposed spins at +5.9 meV per Cr has a gap of about 0.3 eV, where the given order has none."]}, "run_times": {"this_property": ["Our DFT code, r²SCAN+rVV10 single point with Bader charges (16 atoms, 240 k-points, spin-polarised): 1.9 min on 16 vCPUs (Intel Xeon)."]}}